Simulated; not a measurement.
{"formula": "GdReH9", "space_group": "P6_3/mmc", "property": "Bader charges", "method": {"name": "r²SCAN, with Bader's analysis of the density", "program": "our DFT code", "known_error": "In our tests on over 100 crystals, our DFT code's and VASP's mean charges of an element differed by 0.01 e in the median, and by about 0.3 e at most, in perchlorates, where our DFT code's match a calculation with all the electrons."}, "notes": ["A Bader charge is not an oxidation state: in a salt it's usually smaller, and in an alloy it also counts how the atoms share the space.", "Our own script averages the atoms' charges, and gives any maximum of the density on a bond between two like atoms of a non-metal or metalloid to those atoms.", "The values leave out spin–orbit coupling.", "The remaining notes are on the crystal's structure and ground state.", "The ground state's two gaps alone don't show whether spin–orbit coupling has inverted the bands.", "r²SCAN can choose the wrong magnetic order, or give one to a crystal that really has none."], "caution": "The crystal's structure or ground state is in some doubt; see the notes after the results.", "values": {"mean_charges_e": {"Gd": 1.9, "Re": 1.12, "H": -0.33}, "mean_basin_volumes_Å3": {"Gd": 16.8, "Re": 13.4, "H": 6.2}}, "structure": {"cell": {"a": 4.821, "c": 8.51}, "sites": [["Gd", "2a", 0, 0, 0], ["Re", "2c", "1/3", "2/3", 0.25], ["H", "6h", 0.13, 0.26, 0.25], ["H", "12k", 0.4784, 0.9568, 0.1085]], "relaxed_in": "r²SCAN", "starting_structure": "a guess, made by putting other elements into another crystal's structure, and relaxing or resizing it with learned potentials"}, "ground_state": {"method": "r²SCAN", "program": "our DFT code", "energy_above_hull_meV_per_atom": 47, "magnetic_order": "antiferromagnetic"}, "notes_on_the_results": {"notes": ["The remaining notes are on the crystal's structure and ground state.", "In its magnetic order, a distortion strains the crystal by up to 0.5% and shifts atoms by up to 0.07 Å, which is averaged out in the structure that is given.", "In r²SCAN, a gap as narrow as this crystal's is often half the real one, or less."]}, "run_times": {"this_property": ["Our DFT code, r²SCAN single point with Bader charges (44 atoms, 128 k-points, spin-polarised): 37 s on 16 vCPUs (AMD EPYC)."]}}